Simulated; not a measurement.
{"formula": "Cu2InGa2", "space_group": "P6_3/mmc", "property": "Bader charges", "method": {"name": "r²SCAN, with Bader's analysis of the density", "program": "our DFT code", "known_error": "In our tests on over 100 crystals, our DFT code's and VASP's mean charges of an element differed by 0.01 e in the median, and by about 0.3 e at most, in perchlorates, where our DFT code's match a calculation with all the electrons."}, "notes": ["A Bader charge is not an oxidation state: in a salt it's usually smaller, and in an alloy it also counts how the atoms share the space.", "Our own script averages the atoms' charges, and gives any maximum of the density on a bond between two like atoms of a non-metal or metalloid to those atoms.", "Electrons between the atoms, as in an electride, count as an atom's unless the density has a maximum there."], "structure": {"cell": {"a": 4.032, "c": 12.079}, "sites": [["Cu", "4f", "1/3", "2/3", 0.1432], ["In", "2b", 0, 0, 0.25], ["Ga", "4f", "1/3", "2/3", 0.562]], "relaxed_in": "r²SCAN", "starting_structure": "a guess, made by putting other elements into another crystal's structure, and relaxing or resizing it with learned potentials"}, "values": {"mean_charges_e": {"Cu": -0.41, "In": 0.45, "Ga": 0.18}, "mean_basin_volumes_Å3": {"Cu": 15.3, "In": 19.5, "Ga": 17.4}}, "ground_state": {"method": "r²SCAN", "program": "our DFT code", "energy_above_hull_meV_per_atom": 62, "magnetic_order": "none"}, "run_times": {"this_property": ["Our DFT code, r²SCAN single point with Bader charges (10 atoms, 576 k-points): 16 s on 4 vCPUs (AMD EPYC)."]}}